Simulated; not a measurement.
{"material": "amorphous Si₅₆Al₃₉Ti₅ oxide", "family": "silicate, aluminate and oxynitride glasses", "design": {"Al": 39, "Mg": 0, "Sr": 0, "La": 0, "Y": 0, "Sc": 0, "Ta": 0, "Ti": 5, "nitrogen": 0}, "nominal_atomic_percent": {"Si": 19.96, "Al": 13.9, "Ti": 1.78, "O": 64.35}, "method": "One small cell of this glass, which a learned potential quenched from the melt. r²SCAN in the DFT code relaxed the atoms without spin, in a cell whose volume the potential had set, and HSE06 was run on the result. A gap lies between a cell's highest filled and lowest empty levels at Γ, so tail and defect states count. The formation energy is from the elements' crystals and O₂ and N₂ molecules, with no correction. The quench is many orders of magnitude faster than any real melt's, and the glass has no hydrogen or pores, so a deposited film may be denser or lighter. This composition may crystallise or unmix when it is really melted.", "check_against_measurements": "None of these values has been checked against measurements.", "atoms_in_the_cell": {"Al": 12, "O": 52, "Si": 16, "Ti": 1}, "shows_crystalline_order": false, "formation_energy_ev_per_atom": -2.97, "r2scan_gap_ev": 4.337, "hse06_gap_ev": 5.461, "relaxation": {"converged": true, "steps": 7, "energy_change_ev": -0.12, "largest_force_left_ev_per_angstrom": 0.067}, "structure_from_the_learned_potential": {"cubic_cell_side_angstrom": 10.418, "positions_angstrom": {"Al": [[4.834, 1.927, 4.361], [5.068, 10.411, 8.69], [6.272, 3.12, 2.698], [4.739, 0.123, 1.783], [8.379, 4.347, 1.401], [2.148, 4.539, 6.475], [8.633, 4.864, 4.51], [1.838, 10.183, 8.072], [1.355, 5.732, 3.644], [7.235, 10.001, 6.94], [1.511, 0.719, 2.706], [6.473, 4.88, 6.985]], "O": [[1.083, 9.225, 6.897], [6.92, 10.13, 8.667], [4.864, 3.827, 3.602], [4.453, 0.246, 4.608], [4.763, 8.901, 2.348], [3.41, 8.455, 5.63], [5.074, 5.07, 5.932], [2.311, 1.29, 7.51], [9.485, 6.76, 7.71], [7.786, 4.211, 3.075], [1.011, 10.013, 9.767], [4.404, 3.616, 10.257], [3.365, 9.73, 9.166], [10.142, 4.357, 8.794], [5.835, 5.85, 0.209], [8.374, 5.959, 0.829], [9.795, 3.551, 0.917], [4.538, 6.445, 3.579], [0.251, 0.618, 1.553], [1.066, 3.286, 5.985], [9.341, 2.324, 4.702], [6.781, 3.529, 0.902], [1.511, 9.918, 3.91], [2.902, 0.186, 1.343], [5.142, 1.656, 2.495], [1.004, 7.183, 4.485], [5.398, 9.718, 6.908], [5.703, 10.383, 0.239], [1.754, 3.261, 10.121], [1.461, 5.79, 7.422], [3.139, 3.764, 7.914], [7.0, 6.487, 7.204], [5.864, 8.434, 4.655], [7.698, 1.174, 6.483], [10.096, 1.758, 9.523], [1.603, 5.906, 1.936], [7.737, 3.921, 5.906], [4.036, 2.547, 5.824], [2.897, 5.65, 9.995], [4.758, 1.627, 8.282], [8.236, 8.723, 6.492], [6.677, 2.158, 4.305], [0.562, 6.609, 9.858], [2.716, 5.045, 4.767], [6.723, 7.194, 2.394], [1.378, 2.262, 3.503], [6.366, 4.16, 8.59], [7.114, 8.152, 10.408], [10.404, 4.549, 4.008], [8.628, 6.43, 5.159], [8.646, 10.246, 0.185], [2.367, 8.055, 0.626]], "Si": [[5.451, 7.755, 3.222], [10.124, 0.479, 0.087], [5.881, 4.295, 10.106], [2.454, 9.559, 0.144], [1.823, 6.514, 0.47], [0.203, 5.902, 8.42], [7.867, 2.317, 5.407], [7.177, 9.727, 10.204], [4.731, 9.333, 5.437], [0.426, 2.988, 4.557], [7.017, 6.794, 0.844], [8.334, 7.13, 6.602], [4.383, 5.116, 4.495], [3.028, 4.098, 9.591], [3.617, 2.192, 7.324], [0.118, 3.282, 9.948]], "Ti": [[1.618, 8.696, 5.216]]}}, "structure_relaxed_by_dft": {"cubic_cell_side_angstrom": 10.418, "positions_angstrom": {"Al": [[4.837, 1.947, 4.35], [5.048, 10.397, 8.659], [6.292, 3.141, 2.695], [4.745, 0.123, 1.807], [8.413, 4.351, 1.402], [2.155, 4.519, 6.487], [8.639, 4.877, 4.516], [1.82, 10.158, 8.034], [1.355, 5.748, 3.663], [7.215, 9.99, 6.906], [1.467, 0.692, 2.721], [6.483, 4.91, 6.997]], "O": [[1.003, 9.198, 6.914], [6.846, 9.995, 8.644], [4.882, 3.84, 3.617], [4.403, 0.262, 4.477], [4.794, 8.876, 2.293], [3.366, 8.522, 5.638], [5.094, 5.117, 5.931], [2.366, 1.234, 7.467], [9.528, 6.778, 7.669], [7.807, 4.215, 3.073], [1.027, 10.019, 9.759], [4.408, 3.632, 10.288], [3.368, 9.703, 9.154], [10.124, 4.372, 8.8], [5.852, 5.855, 0.233], [8.393, 5.959, 0.839], [9.819, 3.533, 0.917], [4.496, 6.462, 3.581], [0.219, 0.609, 1.545], [1.076, 3.262, 5.997], [9.346, 2.304, 4.714], [6.804, 3.542, 0.903], [1.482, 9.9, 3.92], [2.909, 0.166, 1.339], [5.152, 1.69, 2.467], [1.004, 7.163, 4.547], [5.366, 9.814, 6.822], [5.733, 0.003, 0.262], [1.751, 3.262, 10.104], [1.491, 5.759, 7.458], [3.16, 3.742, 7.922], [7.024, 6.511, 7.231], [5.824, 8.463, 4.64], [7.673, 1.185, 6.502], [10.118, 1.763, 9.496], [1.575, 5.905, 1.94], [7.743, 3.925, 5.899], [4.102, 2.523, 5.854], [2.886, 5.649, 10.008], [4.777, 1.636, 8.34], [8.252, 8.742, 6.454], [6.691, 2.145, 4.29], [0.545, 6.607, 9.869], [2.725, 5.028, 4.785], [6.723, 7.122, 2.456], [1.374, 2.244, 3.506], [6.358, 4.18, 8.597], [7.133, 8.163, 0.09], [10.413, 4.536, 4.023], [8.619, 6.443, 5.149], [8.645, 10.268, 0.096], [2.359, 8.051, 0.636]], "Si": [[5.445, 7.747, 3.224], [10.13, 0.486, 0.065], [5.885, 4.305, 10.117], [2.469, 9.546, 0.137], [1.804, 6.512, 0.472], [0.206, 5.91, 8.418], [7.867, 2.316, 5.418], [7.163, 9.714, 10.204], [4.686, 9.385, 5.375], [0.424, 2.973, 4.57], [7.029, 6.778, 0.897], [8.349, 7.143, 6.592], [4.383, 5.132, 4.505], [3.032, 4.1, 9.602], [3.653, 2.178, 7.346], [0.116, 3.29, 9.928]], "Ti": [[1.576, 8.697, 5.239]]}}, "run_times": ["a learned potential's quench at 7 K/ps in LAMMPS, 4 melts to a run, 4 runs (401 atoms): 3,787 to 5,021 s each on 4 vCPUs (AMD EPYC).", "a learned potential's quench of 6 small cells in LAMMPS (81 atoms): 266 s on 4 vCPUs (AMD EPYC).", "r²SCAN relaxation, 6 runs (79 to 81 atoms): 35 to 63 s each on 16 vCPUs (Intel Xeon).", "r²SCAN single point, 6 runs (79 to 81 atoms): 6 to 15 s each on 16 vCPUs (Intel Xeon).", "HSE06 single point, 6 runs (79 to 81 atoms): 21 to 41 s each on 16 vCPUs (Intel Xeon)."]}